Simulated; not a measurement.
{"series": "Core-level shifts of the host's atoms around an interstitial guest next to a vacancy of As in In₀.₅Ga₀.₅As, with In and Ga in alternate (001) planes (the real alloy is mostly random)", "what_changes": "the guest and the charge, and with them at times the shape or the kind of site", "about": "These values are gathered from the members' own records, and the series may have further members that aren't given here. A pair of members is compared in the methods that have both. The methods disagree on it if two put it in opposite orders, each by more than any stated margin, and it's otherwise too close to tell if one is within that margin. Signs are counted likewise. A percentage is null where the mean size is within the margin. Agreement between methods doesn't show that they're right.", "quantities": [{"quantity": "the In 3d shift of the defect's own In, or else of the one whose bonds it changes most, or if our count of bonds finds none, of the one within 5.5 Å that has the largest initial-state shift, against its own site in the perfect crystal (or, if it's on none, the mean of the sites), in eV", "methods_and_checks": ["Each is a ΔSCF shift in VASP, with a whole core hole, on r²SCAN's structure in a cell of 216 sites, and is positive for a higher binding energy. A small v is a vacancy. This method missed its lab check: r²SCAN's shifts of hosts' atoms were a mean 56% off those measured for the same bonds at surfaces, at interfaces and in films, mostly too large at charged defects and too small at neutral ones, and its shifts of guests were 89% off. That of Si–H in silicon had the wrong sign, and no metal's line was checked. With one k-point, atoms that should be alike beside a deep defect in silicon can differ in their places and shifts, and the most shifted of them is the one given. This host's narrow gap probably gives it the same error."], "members": [{"member": "v_As–H_i(+2)", "note": "The In is on or near a site of its own, 2.0 Å from the nearest part of the defect, and has 1 H at 2.02 Å and 3 As at 2.61 to 2.66 Å.", "r²SCAN": 0.67, "HSE06": 0.73, "PBEsol": 0.58}, {"member": "v_As–H_i(0)", "note": "The In is on or near a site of its own, 2.2 Å from the nearest part of the defect, and has 3 As at 2.67 to 2.78 Å and 1 In at 2.97 Å.", "r²SCAN": -0.15, "HSE06": -0.12, "PBEsol": -0.14}], "agreement": {"margin": 0.1, "all methods": {"on_each_member's_sign": {"agree": 2, "disagree": 0}, "on_each_pair's_order": {"agree": 1, "disagree": 0}}, "HSE06 against r²SCAN": {"on_each_member's_sign": {"agree": 2, "disagree": 0}, "on_each_pair's_order": {"agree": 1, "disagree": 0}, "mean_difference": 0.045, "mean_absolute_difference_as_percent_of_the_mean_size": 11.0, "mean_absolute_difference_in_changes_between_members_as_percent_of_their_mean_size": 3.7}, "PBEsol against r²SCAN": {"on_each_member's_sign": {"agree": 2, "disagree": 0}, "on_each_pair's_order": {"agree": 1, "disagree": 0}, "mean_difference": -0.04, "mean_absolute_difference_as_percent_of_the_mean_size": 12.2, "mean_absolute_difference_in_changes_between_members_as_percent_of_their_mean_size": 12.2}}}, {"quantity": "the As 3d shift of any As that is bonded to H, or else of the defect's own As, or else of the one whose bonds it changes most, or if our count of bonds finds none, of the one within 5.5 Å that has the largest initial-state shift, against its own site in the perfect crystal (or, if it's on none, the mean of the sites), in eV", "methods_and_checks": ["Each is a ΔSCF shift in VASP, with a whole core hole, on r²SCAN's structure in a cell of 216 sites, and is positive for a higher binding energy. A small v is a vacancy. This method missed its lab check: r²SCAN's shifts of hosts' atoms were a mean 56% off those measured for the same bonds at surfaces, at interfaces and in films, mostly too large at charged defects and too small at neutral ones, and its shifts of guests were 89% off. That of Si–H in silicon had the wrong sign, and no metal's line was checked. This PAW file for As freezes the shallow 3d shell that holds the hole, which can put its shifts off, above all beside O or F. With one k-point, atoms that should be alike beside a deep defect in silicon can differ in their places and shifts, and the most shifted of them is the one given. This host's narrow gap probably gives it the same error."], "members": [{"member": "v_As–H_i(+2)", "note": "The As is on or near a site of its own, 4.0 Å from the nearest part of the defect, and has 2 Ga at 2.49 Å and 2 In at 2.66 to 2.68 Å. It was chosen for its initial-state shift.", "r²SCAN": 0.53, "HSE06": 0.55, "PBEsol": 0.5}, {"member": "v_As–H_i(0)", "note": "The As is on or near a site of its own, 4.0 Å from the nearest part of the defect, and has 2 Ga at 2.41 to 2.49 Å and 2 In at 2.65 to 2.66 Å. It was chosen for its initial-state shift.", "r²SCAN": 0.22, "HSE06": 0.23, "PBEsol": 0.19}], "agreement": {"margin": 0.1, "all methods": {"on_each_member's_sign": {"agree": 2, "disagree": 0}, "on_each_pair's_order": {"agree": 1, "disagree": 0}}, "HSE06 against r²SCAN": {"on_each_member's_sign": {"agree": 2, "disagree": 0}, "on_each_pair's_order": {"agree": 1, "disagree": 0}, "mean_difference": 0.015, "mean_absolute_difference_as_percent_of_the_mean_size": 4.0, "mean_absolute_difference_in_changes_between_members_as_percent_of_their_mean_size": 3.2}, "PBEsol against r²SCAN": {"on_each_member's_sign": {"agree": 2, "disagree": 0}, "on_each_pair's_order": {"agree": 1, "disagree": 0}, "mean_difference": -0.03, "mean_absolute_difference_as_percent_of_the_mean_size": 8.0, "mean_absolute_difference_in_changes_between_members_as_percent_of_their_mean_size": 0.0}}}, {"quantity": "the Ga 2p shift of the defect's own Ga, or else of the one whose bonds it changes most, or if our count of bonds finds none, of the one within 5.5 Å that has the largest initial-state shift, against its own site in the perfect crystal (or, if it's on none, the mean of the sites), in eV", "methods_and_checks": ["Each is a ΔSCF shift in VASP, with a whole core hole, on r²SCAN's structure in a cell of 216 sites, and is positive for a higher binding energy. A small v is a vacancy. This method missed its lab check: r²SCAN's shifts of hosts' atoms were a mean 56% off those measured for the same bonds at surfaces, at interfaces and in films, mostly too large at charged defects and too small at neutral ones, and its shifts of guests were 89% off. That of Si–H in silicon had the wrong sign, and no metal's line was checked. With one k-point, atoms that should be alike beside a deep defect in silicon can differ in their places and shifts, and the most shifted of them is the one given. This host's narrow gap probably gives it the same error."], "members": [{"member": "v_As–H_i(+2)", "note": "The Ga is on or near a site of its own, 3.1 Å from the nearest part of the defect, and has 3 As at 2.40 to 2.41 Å.", "r²SCAN": 0.86, "HSE06": 0.95, "PBEsol": 0.78}, {"member": "v_As–H_i(0)", "note": "The Ga is on or near a site of its own, 1.6 Å from the nearest part of the defect, and has 1 H at 1.57 Å and 3 As at 2.46 Å.", "r²SCAN": -0.38, "HSE06": -0.41, "PBEsol": -0.37}], "agreement": {"margin": 0.1, "all methods": {"on_each_member's_sign": {"agree": 2, "disagree": 0}, "on_each_pair's_order": {"agree": 1, "disagree": 0}}, "HSE06 against r²SCAN": {"on_each_member's_sign": {"agree": 2, "disagree": 0}, "on_each_pair's_order": {"agree": 1, "disagree": 0}, "mean_difference": 0.03, "mean_absolute_difference_as_percent_of_the_mean_size": 9.7, "mean_absolute_difference_in_changes_between_members_as_percent_of_their_mean_size": 9.7}, "PBEsol against r²SCAN": {"on_each_member's_sign": {"agree": 2, "disagree": 0}, "on_each_pair's_order": {"agree": 1, "disagree": 0}, "mean_difference": -0.035, "mean_absolute_difference_as_percent_of_the_mean_size": 7.3, "mean_absolute_difference_in_changes_between_members_as_percent_of_their_mean_size": 7.3}}}]}